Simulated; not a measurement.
{"series": "The head-to-tail 90° wall on (101), in PbTiO₃, on its own relaxed lattice, with a defect at (0.5, 0.5, 0.5) and (0.5, 0.5, 0) of the non-polar parent's cell, in a supercell of 260 sites", "what_changes": "the defect", "about": "These values are gathered from the members' own records, and the series may have further members that aren't given here. A pair of members is compared in the methods that have both. The methods disagree on it if two put it in opposite orders, each by more than any stated margin, and it's otherwise too close to tell if one is within that margin. Signs are counted likewise. A percentage is null where the mean size is within the margin. Agreement between methods doesn't show that they're right.", "quantities": [{"quantity": "the defect's binding energy to the wall, in eV", "methods_and_checks": ["Plane-wave PAW DFT at 0 K in the DFT code. The structures are r²SCAN+rVV10's, and the other methods are single points on those. No measured binding energy was found. In cells of 1.5 to 2.25 times the area, those of 54 cases in wurtzites changed on average by 7% of their mean size (one more took another form), three in PbTiO₃ by 27% and nine in HfO₂ by 23%."], "members": [{"member": "Fe in place of Ti paired with a vacancy of O, with a charge of +1", "note": "The potential steps by 0.14 V at the wall, and the periodic cell distorts that, which can move this charged defect's energies by about 0.07 eV.", "r²SCAN+rVV10": 0.264, "r²SCAN": 0.273, "PBEsol": 0.237, "LDA": 0.193, "HSE06": 0.295}, {"member": "Mg in place of Ti paired with a vacancy of O, neutral", "r²SCAN+rVV10": 0.325, "r²SCAN": 0.34, "PBEsol": 0.302, "LDA": 0.299, "HSE06": 0.403}, {"member": "Mn in place of Ti paired with a vacancy of O, neutral", "r²SCAN+rVV10": 0.316, "r²SCAN": 0.328, "PBEsol": 0.298, "LDA": 0.286, "HSE06": 0.354}], "agreement": {"margin": 0.02, "all methods": {"on_each_member's_sign": {"agree": 3, "disagree": 0}, "on_each_pair's_order": {"agree": 2, "disagree": 0, "too_close_to_tell": 1}}, "r²SCAN against r²SCAN+rVV10": {"on_each_member's_sign": {"agree": 3, "disagree": 0}, "on_each_pair's_order": {"agree": 2, "disagree": 0, "too_close_to_tell": 1}, "mean_difference": 0.012, "mean_absolute_difference_as_percent_of_the_mean_size": 4.0, "mean_absolute_difference_in_changes_between_members_as_percent_of_their_mean_size": 9.8}, "PBEsol against r²SCAN+rVV10": {"on_each_member's_sign": {"agree": 3, "disagree": 0}, "on_each_pair's_order": {"agree": 2, "disagree": 0, "too_close_to_tell": 1}, "mean_difference": -0.0227, "mean_absolute_difference_as_percent_of_the_mean_size": 7.5, "mean_absolute_difference_in_changes_between_members_as_percent_of_their_mean_size": 14.8}, "LDA against r²SCAN+rVV10": {"on_each_member's_sign": {"agree": 3, "disagree": 0}, "on_each_pair's_order": {"agree": 2, "disagree": 0, "too_close_to_tell": 1}, "mean_difference": -0.0423, "mean_absolute_difference_as_percent_of_the_mean_size": 14.0, "mean_absolute_difference_in_changes_between_members_as_percent_of_their_mean_size": 73.8}, "HSE06 against r²SCAN+rVV10": {"on_each_member's_sign": {"agree": 3, "disagree": 0}, "on_each_pair's_order": {"agree": 2, "disagree": 0, "too_close_to_tell": 1}, "mean_difference": 0.049, "mean_absolute_difference_as_percent_of_the_mean_size": 16.2, "mean_absolute_difference_in_changes_between_members_as_percent_of_their_mean_size": 77.0}}}, {"quantity": "the highest climb to pass the defect, in the harder direction, less the clean wall's barrier, in eV", "methods_and_checks": ["Plane-wave PAW DFT at 0 K in the DFT code. The structures are r²SCAN+rVV10's, and the other methods are single points on those. These barriers are for a periodic cell, and none has been checked against a measurement. In AlN eight defects' effects on one changed by 100% of their mean size, on average, in a cell of twice the area."], "members": [{"member": "Fe in place of Ti paired with a vacancy of O, with a charge of +1", "note": "The potential steps by 0.14 V at the wall, and the periodic cell distorts that, which can move this charged defect's energies by about 0.07 eV.", "r²SCAN+rVV10": 0.403, "r²SCAN": 0.411, "PBEsol": 0.359}, {"member": "Mg in place of Ti paired with a vacancy of O, neutral", "r²SCAN+rVV10": 0.435, "r²SCAN": 0.445, "PBEsol": 0.415}, {"member": "Mn in place of Ti paired with a vacancy of O, neutral", "r²SCAN+rVV10": 0.346, "r²SCAN": 0.361, "PBEsol": 0.315}], "agreement": {"margin": 0.02, "all methods": {"on_each_member's_sign": {"agree": 3, "disagree": 0}, "on_each_pair's_order": {"agree": 3, "disagree": 0}}, "r²SCAN against r²SCAN+rVV10": {"on_each_member's_sign": {"agree": 3, "disagree": 0}, "on_each_pair's_order": {"agree": 3, "disagree": 0}, "mean_difference": 0.011, "mean_absolute_difference_as_percent_of_the_mean_size": 2.8, "mean_absolute_difference_in_changes_between_members_as_percent_of_their_mean_size": 7.9}, "PBEsol against r²SCAN+rVV10": {"on_each_member's_sign": {"agree": 3, "disagree": 0}, "on_each_pair's_order": {"agree": 3, "disagree": 0}, "mean_difference": -0.0317, "mean_absolute_difference_as_percent_of_the_mean_size": 8.0, "mean_absolute_difference_in_changes_between_members_as_percent_of_their_mean_size": 27.0}}}]}